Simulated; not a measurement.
{"formula": "Fr3La(AsO4)2", "space_group": "P-3m1", "property": "effective masses", "method": {"name": "r²SCAN without spin–orbit coupling or phonons, as the bare bands' conductivity masses, averaged over each edge's carriers at 300 K", "program": "The DFT code and BoltzTraP2 26.3.1"}, "notes": ["A carrier's mass is the harmonic mean over directions.", "The distance to the next band is the least at one k-point, among the states within 0.1 eV of the edge.", "The remaining notes are on the crystal's structure and ground state.", "Nearly all the compounds of Fr from which the hull is built are copies of like elements' compounds, so a missing competing phase is likelier than usual.", "The gap in r²SCAN is typically 20 to 30% too narrow, by our tests."], "caution": "Some of these results are doubtful; see the notes after them.", "structure": {"cell": {"a": 6.202, "c": 8.795}, "sites": [["Fr", "1a", 0, 0, 0], ["Fr", "2d", "1/3", "2/3", 0.2456], ["La", "1b", 0, 0, 0.5], ["As", "2d", "1/3", "2/3", 0.7213], ["O", "2d", "1/3", "2/3", 0.9108], ["O", "6i", 0.1842, 0.8158, 0.6549]], "relaxed_in": "r²SCAN", "starting_structure": "a guess, made by putting other elements into another crystal's structure, with its cell estimated from like compounds, by learned potentials and a fit to DFT's volumes"}, "values": {"electron_mass_mₑ": 0.4, "electron_masses_by_direction_mₑ": {"in the ab plane": 0.4, "along c": 0.38}, "electron_density_of_states_mass_mₑ": 0.39, "effective_density_of_conduction_states_at_300_K_per_cm3": 6.1e+18, "conduction_bottom_at": "Γ", "distance_to_the_next_conduction_band_eV": 0.99, "hole_mass_mₑ": 14, "hole_masses_by_direction_mₑ": {"in the ab plane": 11, "along c": 26}, "hole_density_of_states_mass_mₑ": 18, "effective_density_of_valence_states_at_300_K_per_cm3": 1.8e+21, "valence_top_at": "A", "distance_to_the_next_valence_band_eV": 0.0}, "ground_state": {"method": "r²SCAN", "program": "dft", "energy_above_hull_meV_per_atom": 0, "magnetic_order": "none"}, "notes_on_the_results": {"notes": ["Two bands meet at the valence top, to within 5 meV."], "on_the_method": {"known_error": "We have no test on bands as narrow as its holes', whose masses depend strongly on the functional, and whose real carriers often hop as small polarons, while in our tests the electrons' masses of 12 semiconductors were 8% off HSE06's."}}, "run_times": {"this_property": ["r²SCAN single point with band energies, 2 runs (14 atoms, 36 k-points): 35 s (bands at 31 k-points) and 40 s (bands at 37 k-points) on 4 vCPUs (Intel Xeon).", "r²SCAN single point with band energies, 3 runs (14 atoms, 36 k-points): from 27 s (bands at 164 k-points) to 68 s (bands at 320 k-points) on 16 vCPUs (Intel Xeon), summing to 2.2 min.", "BoltzTraP2, band interpolation and Boltzmann transport (14 atoms, 6 bands, 196 irreducible k-points): 4 s on 4 vCPUs (AMD EPYC).", "Together these used 41 vCPU-minutes."]}}